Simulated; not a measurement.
{"material": "P2₁/m HfSe₃(001) on I-42m Ag₂BaGeS₄(110)", "family": "junctions of semiconductors and insulators", "design": {"substrate": "Ag2BaGeS4", "film": "HfSe3", "fit": 1}, "method": "One abrupt interface between two stoichiometric slabs in vacuum, at 0 K, with the film strained to the substrate. Indices are on the axes of each space group's standard setting. Each crystal was relaxed beforehand in r²SCAN+rVV10 in VASP. The learned potential PET-MAD ranked its faces and endings, and with D3 chose the arrangement, and but for magnetic metals and some other magnets set the film's thinning and inner displacements and each slab's far face, which DFT holds as they are. r²SCAN+rVV10 in our DFT code (PAW, 480 eV, dipole correction) relaxed up to 6 Å on each side of the interface, and the same atoms of each slab alone, for up to three pairs of endings. The values are those of the pair with the highest work of separation less the cost of its two cuts, which is the potential's less what the bare slabs gain in DFT. Band edges are those of the unstrained bulk crystals in HSE06, plus any spin–orbit shift from r²SCAN in VASP, lined up by the atoms' potentials in each slab's middle, and followed to the interface along any field there.", "check_against_measurements": {"summary": "The valence offsets were compared with published measurements on 103 pairs, whatever face was measured, and the conduction offsets on 40, many of them derived from measured gaps. They were 0.91 and 0.93 eV off (root mean square). Half of the valence offsets were within 0.38 eV, but 19 missed by over 1 eV, and the worst by 3.9 eV. Sorted afterwards, those with a face that is said to be made neutral by a partly filled plane, or with a warning of a field, did no better than predicting no change, and those with a gap of over 6 eV were about 1.2 eV off. The work and the dipole are unchecked. About a fifth of the library was added after this comparison: most of its magnets, ordered alloys and semimetals, every crystal of over 24 atoms, and those with Pr, Nd or a noble gas.", "properties": {"valence offset": {"bar": "missed, with a mean error in a change of 0.92 eV, against a bar of 0.35 and 1.76 for predicting no change", "least_change_taken_as_resolved": "0.95 eV"}, "conduction offset": {"bar": "missed, with a mean error in a change of 0.70 eV, against a bar of 0.35 and 1.42 for predicting no change", "least_change_taken_as_resolved": "0.95 eV"}}}, "known_limit": "Our DFT code often warns that a k-mesh, which is shifted off Γ, lacks the crystal's symmetry. For 107 bulk crystals with that warning, the HSE06 gaps were within 0.1 eV of VASP's. Its effect on the slabs is untested.", "warnings": ["Nothing tests how far the two crystals would react in time, or whether this interface could be grown. Other faces, endings or oxygen contents can give very different values."], "caution": "Some of these results are doubtful; see the notes after them.", "substrate": {"formula": "Ag2BaGeS4", "space_group": "I-42m", "lattice_lengths_A": [6.813, 6.813, 8.001], "face": "(110)", "cells_in_the_ending": 1, "outer_planes_before_relaxing": "Ag, S at 0.6 Å, BaGeS₂ at 2.4 Å (the cut goes through a plane of Ag₂, and leaves it partly filled, with Ag)", "on_the_relaxed_bare_face": "each element's outermost atom lies at a depth of 0.0 Å for S, 0.1 Å for Ag, 1.8 Å for Ge and 2.0 Å for Ba", "hse06_gap_eV": 1.63, "r2scan_rvv10_gap_without_spin_orbit_coupling_eV": 0.98, "spin_orbit_coupling_included": true, "bare_ionisation_energy_eV": 4.81, "bare_electron_affinity_eV": 3.18}, "film": {"formula": "HfSe3", "space_group": "P2_1/m", "lattice_lengths_A": [5.377, 3.723, 9.495], "face": "(001)", "cells_in_the_ending": 1, "outer_planes_before_relaxing": "Se₂, Hf at 1.6 Å, Se at 2.6 Å", "on_the_relaxed_bare_face": "each element's outermost atom lies at a depth of 0.0 Å for Se and 1.7 Å for Hf", "note": "The lattice lengths are the unstrained crystal's, and the bare levels the strained film's.", "hse06_gap_eV": 0.83, "r2scan_rvv10_gap_without_spin_orbit_coupling_eV": 0.45, "spin_orbit_coupling_included": true, "bare_ionisation_energy_eV": 5.59, "bare_electron_affinity_eV": 4.77}, "fit": "4 cells of HfSe₃(001) on 2 of Ag₂BaGeS₄(110), with [110] along [1-1-1], in 77.1 Å² and 176 atoms; the film is strained by +1.2% and −4.8% in the plane and +1.1% along its normal", "values": {"valence_offset_eV": 0.14, "conduction_offset_eV": -0.65, "work_of_separation_J_per_m2": 0.44, "shortest_distance_across_A": 2.78, "interface_dipole_eV": 0.93, "alignment": "between types I and II, as the two valence edges are nearly level"}, "standard_errors": {}, "definitions": {"valence_offset_eV": "The film's valence edge less the substrate's.", "conduction_offset_eV": "The film's conduction edge less the substrate's.", "work_of_separation_J_per_m2": "The energy to part the interface into two relaxed slabs, with the film still strained.", "shortest_distance_across_A": "The shortest distance between an atom of the substrate and one of the film.", "interface_dipole_eV": "How far joining raises the film's levels against the substrate's, from where a common vacuum level puts them."}, "search": ["the learned potential PET-MAD, with D3's dispersion, relaxed 32 placings, and has a work of separation of 0.48 J/m² for this one", "Ag₂BaGeS₄ ends, before relaxing and in one cell of its face, in Ag, S at 0.6 Å, BaGeS₂ at 2.4 Å (the cut goes through a plane of Ag₂, and leaves it partly filled, with Ag)", "HfSe₃ ends, before relaxing and in one cell of its face, in Se₂, Hf at 1.6 Å, Se at 2.6 Å"], "other_endings": [], "bonding": "shortest distance across 2.78 Å (Se–Ag, the film's atom first); contacts within 1.17 times their covalent radii and 0.7 Å of both atoms' shortest: Se–Ag 5.2 per nm² at 2.78–2.84 Å", "structure": {"cell_A": [[6.262, 0.0, 0.0], [-2.3, 12.311, 0.0], [0.0, 0.0, 64.8]], "symbols": "Ag S Ba Ge S S S Ag Ag S Ba Ge S S S Ag Ag S Ba Ge S S S Ag Ag S Ba Ge S S S Ag Ag S Ba Ge S S S Ag Ag S Ba Ge S S S Ag Ag S Ba Ge S S S Ag Ag S Ba Ge S S S Ag Ag S Ba Ge S S S Ag Ag S Ba Ge S S S Ag Se Se Hf Se Se Hf Se Se Se Se Hf Se Se Hf Se Se Se Se Hf Se Se Hf Se Se Se Se Hf Se Se Hf Se Se Se Se Hf Se Se Hf Se Se Se Se Hf Se Se Hf Se Se Se Se Hf Se Se Hf Se Se Se Se Hf Se Se Hf Se Se Se Se Hf Se Se Hf Se Se Se Se Hf Se Se Hf Se Se Se Se Hf Se Se Hf Se Se Se Se Hf Se Se Hf Se Se", "substrate_atoms": 80, "positions_from_the_learned_potential_A": [[1.85, 6.5, 7.02], [1.58, 2.25, 6.88], [-2.24, 12.25, 8.88], [2.55, 2.98, 8.73], [2.07, 5.14, 8.94], [4.76, 2.8, 8.71], [1.74, 2.07, 10.61], [5.38, 2.73, 11.15], [3.39, 0.32, 11.29], [4.32, 5.16, 11.81], [2.56, 3.08, 13.62], [0.0, 0.0, 13.62], [5.65, 2.13, 13.62], [1.06, 5.95, 13.62], [4.31, 5.19, 15.45], [3.13, 0.0, 16.02], [-0.57, 3.08, 16.02], [1.76, 2.12, 16.6], [0.0, 0.0, 18.43], [2.56, 3.08, 18.43], [1.95, 5.21, 18.43], [4.76, 2.87, 18.43], [1.76, 2.12, 20.26], [-0.57, 3.08, 20.84], [3.13, 0.0, 20.84], [4.31, 5.19, 21.42], [2.56, 3.08, 23.25], [0.0, 0.0, 23.25], [5.65, 2.13, 23.25], [1.06, 5.95, 23.25], [4.32, 5.16, 25.07], [3.4, 0.29, 25.66], [5.46, 2.76, 25.7], [1.8, 2.15, 26.17], [-2.19, 12.2, 28.04], [2.65, 2.96, 28.09], [2.1, 5.15, 28.16], [4.86, 2.81, 28.1], [1.72, 1.95, 29.78], [1.92, 6.43, 30.29], [3.0, 0.35, 7.02], [0.43, 8.4, 6.88], [-1.09, 6.09, 8.88], [1.4, 9.14, 8.73], [0.92, 11.29, 8.94], [3.61, 8.95, 8.71], [0.59, 8.23, 10.61], [4.23, 8.88, 11.15], [2.24, 6.48, 11.29], [3.18, 11.31, 11.81], [1.41, 9.23, 13.62], [-1.15, 6.16, 13.62], [4.5, 8.29, 13.62], [-0.09, 12.1, 13.62], [3.16, 11.35, 15.45], [1.98, 6.16, 16.02], [-1.72, 9.23, 16.02], [0.61, 8.27, 16.6], [-1.15, 6.16, 18.43], [1.41, 9.23, 18.43], [0.8, 11.36, 18.43], [3.61, 9.03, 18.43], [0.61, 8.27, 20.26], [-1.72, 9.23, 20.84], [1.98, 6.16, 20.84], [3.16, 11.35, 21.42], [1.41, 9.23, 23.25], [-1.15, 6.16, 23.25], [4.5, 8.29, 23.25], [-0.09, 12.1, 23.25], [3.17, 11.31, 25.06], [2.23, 6.37, 25.76], [4.27, 8.87, 25.72], [0.6, 8.22, 26.14], [-1.04, 6.07, 28.08], [1.39, 9.16, 28.02], [0.95, 11.35, 28.0], [3.6, 8.94, 28.1], [0.36, 8.33, 29.73], [0.89, 12.3, 30.35], [5.69, 2.83, 57.92], [1.61, 4.53, 57.87], [3.67, 3.69, 56.31], [1.6, 2.15, 55.24], [2.59, 5.23, 54.32], [0.53, 3.69, 53.27], [2.52, 2.92, 51.67], [0.71, 1.39, 51.64], [2.57, 5.27, 48.39], [0.73, 3.77, 48.38], [2.72, 2.99, 46.77], [0.66, 1.45, 45.73], [1.64, 4.52, 44.8], [-0.41, 2.99, 43.75], [1.57, 2.22, 42.15], [3.88, 3.77, 42.12], [1.62, 4.57, 38.87], [-0.22, 3.06, 38.86], [1.77, 2.28, 37.25], [3.84, 3.82, 36.21], [0.7, 3.82, 35.31], [2.79, 5.35, 34.2], [0.73, 1.5, 32.75], [2.8, 3.08, 32.74], [-0.73, 12.06, 57.92], [3.75, 1.46, 57.87], [5.81, 0.61, 56.31], [1.44, 11.38, 55.24], [4.73, 2.15, 54.32], [2.67, 0.61, 53.27], [2.36, 12.15, 51.67], [0.55, 10.63, 51.64], [4.71, 2.2, 48.39], [2.87, 0.69, 48.38], [2.56, 12.22, 46.77], [0.5, 10.68, 45.73], [3.79, 1.45, 44.8], [-0.57, 12.22, 43.75], [1.41, 11.45, 42.15], [6.02, 0.69, 42.12], [3.76, 1.49, 38.87], [-0.38, 12.3, 38.86], [1.61, 11.52, 37.25], [5.97, 0.74, 36.2], [2.85, 0.74, 35.3], [4.9, 2.3, 34.21], [0.55, 10.76, 32.64], [4.97, 0.05, 32.55], [1.41, 8.98, 57.92], [3.59, 10.69, 57.87], [-0.62, 9.84, 56.31], [3.58, 8.31, 55.24], [-1.69, 11.39, 54.32], [2.51, 9.85, 53.27], [4.5, 9.08, 51.67], [2.69, 7.55, 51.64], [-1.71, 11.43, 48.39], [2.71, 9.92, 48.38], [-1.57, 9.14, 46.77], [2.64, 7.6, 45.73], [3.63, 10.68, 44.8], [1.57, 9.14, 43.75], [3.55, 8.37, 42.15], [-0.4, 9.92, 42.12], [3.6, 10.73, 38.87], [1.76, 9.22, 38.86], [3.75, 8.44, 37.25], [-0.44, 9.97, 36.18], [2.67, 9.98, 35.27], [-1.53, 11.51, 34.19], [2.77, 7.64, 32.66], [-1.48, 9.22, 32.64], [3.55, 5.91, 57.92], [-0.53, 7.61, 57.87], [1.52, 6.77, 56.31], [-0.54, 5.23, 55.24], [0.45, 8.31, 54.32], [4.65, 6.77, 53.27], [0.38, 6.0, 51.67], [4.83, 4.47, 51.64], [0.43, 8.35, 48.39], [4.85, 6.85, 48.38], [0.57, 6.06, 46.77], [4.78, 4.52, 45.73], [-0.5, 7.6, 44.8], [3.71, 6.06, 43.75], [-0.57, 5.3, 42.15], [1.74, 6.84, 42.12], [-0.52, 7.65, 38.87], [3.9, 6.14, 38.86], [-0.37, 5.36, 37.25], [1.7, 6.9, 36.18], [4.84, 6.9, 35.29], [0.62, 8.43, 34.15], [4.85, 4.54, 32.6], [0.64, 6.08, 32.71]], "relaxed_positions_A": [[1.85, 6.5, 7.02], [1.58, 2.25, 6.88], [-2.24, 12.25, 8.88], [2.55, 2.98, 8.73], [2.07, 5.14, 8.94], [4.76, 2.8, 8.71], [1.74, 2.07, 10.61], [5.38, 2.73, 11.15], [3.39, 0.32, 11.29], [4.32, 5.16, 11.81], [2.56, 3.08, 13.62], [0.0, 0.0, 13.62], [5.65, 2.13, 13.62], [1.06, 5.95, 13.62], [4.31, 5.19, 15.45], [3.13, 0.0, 16.02], [-0.57, 3.08, 16.02], [1.76, 2.12, 16.6], [0.0, 0.0, 18.43], [2.56, 3.08, 18.43], [1.95, 5.21, 18.43], [4.76, 2.87, 18.43], [1.76, 2.12, 20.26], [-0.57, 3.08, 20.84], [3.13, 0.0, 20.84], [4.31, 5.19, 21.42], [2.56, 3.08, 23.25], [0.0, 0.0, 23.25], [5.65, 2.13, 23.25], [1.06, 5.95, 23.25], [4.31, 5.16, 25.06], [3.42, 0.31, 25.68], [5.42, 2.7, 25.7], [1.78, 2.14, 26.17], [-2.17, 12.18, 28.04], [2.63, 2.96, 28.09], [2.13, 5.16, 28.16], [4.83, 2.77, 28.1], [1.67, 1.97, 29.77], [1.95, 6.41, 30.29], [3.0, 0.35, 7.02], [0.43, 8.4, 6.88], [-1.09, 6.09, 8.88], [1.4, 9.14, 8.73], [0.92, 11.29, 8.94], [3.61, 8.95, 8.71], [0.59, 8.23, 10.61], [4.23, 8.88, 11.15], [2.24, 6.48, 11.29], [3.18, 11.31, 11.81], [1.41, 9.23, 13.62], [-1.15, 6.16, 13.62], [4.5, 8.29, 13.62], [-0.09, 12.1, 13.62], [3.16, 11.35, 15.45], [1.98, 6.16, 16.02], [-1.72, 9.23, 16.02], [0.61, 8.27, 16.6], [-1.15, 6.16, 18.43], [1.41, 9.23, 18.43], [0.8, 11.36, 18.43], [3.61, 9.03, 18.43], [0.61, 8.27, 20.26], [-1.72, 9.23, 20.84], [1.98, 6.16, 20.84], [3.16, 11.35, 21.42], [1.41, 9.23, 23.25], [-1.15, 6.16, 23.25], [4.5, 8.29, 23.25], [-0.09, 12.1, 23.25], [3.16, 11.31, 25.05], [2.28, 6.42, 25.75], [4.24, 8.83, 25.71], [0.59, 8.22, 26.14], [-1.01, 6.04, 28.07], [1.39, 9.15, 28.02], [0.96, 11.35, 28.01], [3.59, 8.91, 28.09], [0.36, 8.31, 29.73], [0.86, 12.35, 30.35], [5.69, 2.82, 57.93], [1.61, 4.53, 57.88], [3.66, 3.68, 56.32], [1.6, 2.15, 55.25], [2.59, 5.23, 54.33], [0.53, 3.69, 53.28], [2.51, 2.92, 51.68], [0.7, 1.39, 51.65], [2.56, 5.27, 48.4], [0.72, 3.76, 48.38], [2.71, 2.98, 46.78], [0.65, 1.44, 45.73], [1.64, 4.52, 44.8], [-0.42, 2.98, 43.76], [1.57, 2.21, 42.16], [3.88, 3.76, 42.13], [1.62, 4.57, 38.88], [-0.22, 3.06, 38.87], [1.77, 2.28, 37.26], [3.83, 3.82, 36.22], [0.69, 3.82, 35.3], [2.78, 5.34, 34.2], [0.73, 1.48, 32.76], [2.8, 3.08, 32.74], [-0.73, 12.06, 57.93], [3.75, 1.45, 57.88], [5.8, 0.61, 56.32], [1.44, 11.38, 55.25], [4.73, 2.15, 54.33], [2.67, 0.61, 53.28], [2.35, 12.15, 51.68], [0.54, 10.62, 51.65], [4.7, 2.19, 48.4], [2.86, 0.69, 48.38], [2.55, 12.22, 46.78], [0.49, 10.68, 45.73], [3.78, 1.44, 44.8], [-0.58, 12.21, 43.76], [1.41, 11.45, 42.16], [6.02, 0.68, 42.13], [3.76, 1.49, 38.88], [-0.38, 12.29, 38.87], [1.61, 11.51, 37.26], [5.96, 0.73, 36.21], [2.84, 0.73, 35.3], [4.89, 2.29, 34.21], [0.56, 10.74, 32.63], [4.95, 0.04, 32.55], [1.41, 8.98, 57.93], [3.59, 10.68, 57.88], [-0.62, 9.84, 56.32], [3.58, 8.3, 55.25], [-1.69, 11.38, 54.33], [2.51, 9.84, 53.28], [4.49, 9.07, 51.68], [2.68, 7.54, 51.65], [-1.72, 11.43, 48.4], [2.7, 9.92, 48.38], [-1.57, 9.14, 46.78], [2.63, 7.6, 45.73], [3.62, 10.68, 44.8], [1.56, 9.14, 43.76], [3.55, 8.37, 42.16], [-0.4, 9.92, 42.13], [3.6, 10.72, 38.88], [1.76, 9.21, 38.87], [3.75, 8.43, 37.26], [-0.45, 9.97, 36.2], [2.67, 9.98, 35.27], [-1.53, 11.5, 34.2], [2.76, 7.64, 32.64], [-1.47, 9.23, 32.65], [3.55, 5.9, 57.93], [-0.53, 7.61, 57.88], [1.52, 6.76, 56.32], [-0.54, 5.22, 55.25], [0.45, 8.3, 54.33], [4.65, 6.76, 53.28], [0.37, 6.0, 51.68], [4.82, 4.47, 51.65], [0.42, 8.35, 48.4], [4.84, 6.84, 48.38], [0.57, 6.06, 46.78], [4.77, 4.52, 45.73], [-0.5, 7.6, 44.8], [3.7, 6.06, 43.76], [-0.57, 5.29, 42.16], [1.74, 6.84, 42.13], [-0.52, 7.64, 38.88], [3.9, 6.14, 38.87], [-0.37, 5.36, 37.26], [1.69, 6.9, 36.19], [4.83, 6.89, 35.29], [0.62, 8.43, 34.18], [4.85, 4.54, 32.58], [0.63, 6.1, 32.72]], "largest_force_eV_per_A": 0.071}, "notes_on_the_results": {"warnings": ["Ag₂BaGeS₄'s bare levels, and so the dipole, are those of its partly filled plane, and may be far from a real surface's. So may the line-up, where the crystals hardly bond.", "Alone, the slab of HfSe₃ has states deep in its gap, as a face that isn't fully reconstructed does. Its bare levels, the dipole and the work may therefore be far from a real surface's, and so may the line-up where the crystals hardly bond.", "The joined cell has next to no gap in r²SCAN, so the offsets depend on how the states there are filled."]}, "run_times": ["structure search with the learned potential PET-MAD and D3 (176 atoms): 329 s on 16 vCPUs (AMD EPYC).", "r²SCAN+rVV10 potentials and edges of a bulk crystal in our DFT code, 2 runs (8 atoms): 5 to 6 s each on 16 vCPUs (AMD EPYC).", "HSE06 band edges of a bulk crystal in our DFT code, 2 runs (8 atoms): 12 to 15 s each on 16 vCPUs (AMD EPYC).", "r²SCAN+rVV10 relaxation of a slab in our DFT code, 3 runs (80 to 176 atoms): 49 to 1,660 s each on 16 vCPUs (AMD EPYC).", "r²SCAN+rVV10 single point of a slab in our DFT code, 3 runs (80 to 176 atoms): 55 to 552 s each on 16 vCPUs (AMD EPYC)."]}